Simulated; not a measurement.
{"material": "Fdd2 Sr₃P₄(110) on Pnma CaZrO₃(010)", "family": "junctions of semiconductors and insulators", "design": {"substrate": "CaZrO3", "film": "Sr3P4", "fit": 1}, "method": "One abrupt interface between two stoichiometric slabs in vacuum, at 0 K, with the film strained to the substrate. Indices are on the axes of each space group's standard setting. Each crystal was relaxed beforehand in r²SCAN+rVV10 in VASP. The learned potential PET-MAD ranked its faces and endings, and with D3 chose the arrangement, and but for magnetic metals and some other magnets set the film's thinning and inner displacements and each slab's far face, which DFT holds as they are. r²SCAN+rVV10 in our DFT code (PAW, 480 eV, dipole correction) relaxed up to 6 Å on each side of the interface, and the same atoms of each slab alone, for up to three pairs of endings. The values are those of the pair with the highest work of separation less the cost of its two cuts, which is the potential's less what the bare slabs gain in DFT. Band edges are those of the unstrained bulk crystals in HSE06, plus any spin–orbit shift from r²SCAN in VASP, lined up by the atoms' potentials in each slab's middle, and followed to the interface along any field there.", "check_against_measurements": {"summary": "The valence offsets were compared with published measurements on 103 pairs, whatever face was measured, and the conduction offsets on 40, many of them derived from measured gaps. They were 0.91 and 0.93 eV off (root mean square). Half of the valence offsets were within 0.38 eV, but 19 missed by over 1 eV, and the worst by 3.9 eV. Sorted afterwards, those with a face that is said to be made neutral by a partly filled plane, or with a warning of a field, did no better than predicting no change, and those with a gap of over 6 eV were about 1.2 eV off. The work and the dipole are unchecked. About a fifth of the library was added after this comparison: most of its magnets, ordered alloys and semimetals, every crystal of over 24 atoms, and those with Pr, Nd or a noble gas.", "properties": {"valence offset": {"bar": "missed, with a mean error in a change of 0.92 eV, against a bar of 0.35 and 1.76 for predicting no change", "least_change_taken_as_resolved": "0.95 eV"}, "conduction offset": {"bar": "missed, with a mean error in a change of 0.70 eV, against a bar of 0.35 and 1.42 for predicting no change", "least_change_taken_as_resolved": "0.95 eV"}}}, "known_limit": "Our DFT code often warns that a k-mesh, which is shifted off Γ, lacks the crystal's symmetry. For 107 bulk crystals with that warning, the HSE06 gaps were within 0.1 eV of VASP's. Its effect on the slabs is untested.", "warnings": ["Nothing tests how far the two crystals would react in time, or whether this interface could be grown. Other faces, endings or oxygen contents can give very different values."], "substrate": {"formula": "CaZrO3", "space_group": "Pnma", "lattice_lengths_A": [5.766, 7.999, 5.572], "face": "(010)", "cells_in_the_ending": 1, "outer_planes_before_relaxing": "O₂, Zr₂ at 0.5 Å, O₂ at 0.9 Å, Ca₂O₂ at 2.5 Å", "on_the_relaxed_bare_face": "each element's outermost atom lies at a depth of 0.0 Å for O, 0.4 Å for Zr and 2.2 Å for Ca", "hse06_gap_eV": 5.63, "r2scan_rvv10_gap_without_spin_orbit_coupling_eV": 4.57, "spin_orbit_coupling_included": true, "bare_ionisation_energy_eV": 7.04, "bare_electron_affinity_eV": 1.41}, "film": {"formula": "Sr3P4", "space_group": "Fdd2", "lattice_lengths_A": [14.271, 17.356, 5.837], "face": "(110)", "cells_in_the_ending": 1, "outer_planes_before_relaxing": "P, Sr₂ at 0.7 Å, P₃ at 1.7 Å, Sr₂ at 2.6 Å", "on_the_relaxed_bare_face": "each element's outermost atom lies at a depth of 0.0 Å for P and 0.7 Å for Sr", "note": "The lattice lengths are the unstrained crystal's, and the bare levels the strained film's.", "hse06_gap_eV": 1.5, "r2scan_rvv10_gap_without_spin_orbit_coupling_eV": 1.08, "spin_orbit_coupling_included": true, "bare_ionisation_energy_eV": 3.9, "bare_electron_affinity_eV": 2.4}, "fit": "1 cell of Sr₃P₄(110) on 2 of CaZrO₃(010), with [001] along [100], in 64.3 Å² and 156 atoms; the film is strained by −0.8% and −1.2% in the plane and +0.8% along its normal", "values": {"valence_offset_eV": 3.06, "conduction_offset_eV": -1.07, "work_of_separation_J_per_m2": 1.19, "shortest_distance_across_A": 2.4, "interface_dipole_eV": -0.08, "alignment": "straddling (type I), with the lower conduction edge in Sr₃P₄ and the higher valence edge in Sr₃P₄"}, "standard_errors": {}, "definitions": {"valence_offset_eV": "The film's valence edge less the substrate's.", "conduction_offset_eV": "The film's conduction edge less the substrate's.", "work_of_separation_J_per_m2": "The energy to part the interface into two relaxed slabs, with the film still strained.", "shortest_distance_across_A": "The shortest distance between an atom of the substrate and one of the film.", "interface_dipole_eV": "How far joining raises the film's levels against the substrate's, from where a common vacuum level puts them."}, "search": ["the learned potential PET-MAD, with D3's dispersion, relaxed 32 placings of 2 pairs of endings, and has a work of separation of 1.23 J/m² for this one", "CaZrO₃ ends, before relaxing and in one cell of its face, in O₂, Zr₂ at 0.5 Å, O₂ at 0.9 Å, Ca₂O₂ at 2.5 Å", "Sr₃P₄ ends, before relaxing and in one cell of its face, in P, Sr₂ at 0.7 Å, P₃ at 1.7 Å, Sr₂ at 2.6 Å"], "other_endings": ["in the same DFT with CaZrO₃ ending in Ca₂O₂, O₂ at 1.5 Å, Zr₂ at 2.0 Å, O₂ at 2.5 Å, which ranks 0.29 J/m² behind: valence offset +2.66 eV, conduction offset −1.47 eV, dipole +0.72 eV and work of separation 0.90 J/m², with a bare ionisation energy of 5.85 eV for CaZrO₃ and Sr–O nearest across (its joined cell's furthest atom, of Sr, moved 0.51 Å)"], "bonding": "shortest distance across 2.40 Å (Sr–O, the film's atom first); contacts within 1.17 times their covalent radii and 0.7 Å of both atoms' shortest: Sr–O 6.2 per nm² at 2.40–2.55 Å, P–Zr 3.1 per nm² at 2.62–2.99 Å", "structure": {"cell_A": [[0.0, 5.766, 0.0], [-11.144, 0.0, 0.0], [0.0, 0.0, 56.0]], "symbols": "Ca Ca O O O O Zr Zr O O Ca Ca O O O O Zr Zr O O Ca Ca O O O O Zr Zr O O Ca Ca O O O O Zr Zr O O Ca Ca O O O O Zr Zr O O Ca Ca O O O O Zr Zr O O Ca Ca O O O O Zr Zr O O Ca Ca O O O O Zr Zr O O Ca Ca O O O O Zr Zr O O Ca Ca O O O O Zr Zr O O P Sr Sr P P P Sr Sr P P P Sr Sr P P Sr Sr P P P Sr Sr P P P Sr Sr P P Sr Sr P P P Sr Sr P P P Sr Sr P P Sr Sr P P P Sr Sr P P P Sr Sr P", "substrate_atoms": 100, "positions_from_the_learned_potential_A": [[-2.64, 0.35, 7.44], [-5.71, 3.23, 7.44], [-2.25, 2.58, 7.26], [-0.53, 5.46, 7.26], [-4.53, 1.76, 8.78], [-3.83, 4.64, 8.78], [-5.55, 0.01, 9.2], [-2.81, 2.89, 9.2], [-1.03, 3.95, 9.62], [-1.75, 1.06, 9.62], [-2.73, 5.46, 11.25], [-0.06, 2.58, 11.24], [-3.38, 3.13, 11.24], [-4.98, 0.25, 11.24], [-1.69, 1.15, 12.77], [-1.1, 4.03, 12.77], [-2.79, 2.88, 13.22], [-5.57, 0.0, 13.22], [-3.88, 4.61, 13.68], [-4.48, 1.73, 13.68], [-2.86, 0.3, 15.22], [-5.5, 3.18, 15.22], [-2.19, 2.64, 15.22], [-0.6, 5.53, 15.22], [-4.48, 1.73, 16.77], [-3.88, 4.61, 16.77], [-5.57, 0.0, 17.22], [-2.79, 2.88, 17.22], [-1.1, 4.03, 17.68], [-1.69, 1.15, 17.68], [-2.71, 5.46, 19.22], [-0.08, 2.58, 19.22], [-3.38, 3.12, 19.22], [-4.97, 0.24, 19.22], [-1.67, 1.15, 20.75], [-1.11, 4.06, 20.74], [-2.78, 2.87, 21.19], [-5.56, 0.0, 21.2], [-3.9, 4.62, 21.66], [-4.48, 1.73, 21.65], [-2.81, 0.26, 23.22], [-5.46, 3.17, 23.2], [-2.13, 2.62, 23.14], [-0.5, 5.59, 23.26], [-4.32, 1.59, 24.65], [-3.98, 4.51, 24.52], [-5.62, 0.04, 25.1], [-2.77, 2.9, 25.08], [-0.94, 3.86, 25.35], [-1.57, 1.19, 25.65], [-8.22, 0.35, 7.44], [-0.14, 3.23, 7.44], [-7.82, 2.58, 7.26], [-6.11, 5.46, 7.26], [-10.1, 1.76, 8.78], [-9.4, 4.64, 8.78], [-11.12, 0.01, 9.2], [-8.38, 2.89, 9.2], [-6.61, 3.95, 9.62], [-7.32, 1.06, 9.62], [-8.3, 5.46, 11.25], [-5.63, 2.58, 11.24], [-8.95, 3.13, 11.24], [-10.55, 0.25, 11.24], [-7.26, 1.15, 12.77], [-6.67, 4.03, 12.77], [-8.36, 2.88, 13.22], [0.0, 0.0, 13.22], [-9.45, 4.61, 13.68], [-10.05, 1.73, 13.68], [-8.43, 0.3, 15.22], [-11.07, 3.18, 15.22], [-7.76, 2.64, 15.22], [-6.17, 5.53, 15.22], [-10.05, 1.73, 16.77], [-9.45, 4.61, 16.77], [0.0, 0.0, 17.22], [-8.36, 2.88, 17.22], [-6.67, 4.03, 17.68], [-7.26, 1.15, 17.68], [-8.28, 5.46, 19.22], [-5.65, 2.58, 19.22], [-8.96, 3.12, 19.22], [-10.55, 0.24, 19.22], [-7.24, 1.17, 20.73], [-6.66, 4.03, 20.81], [-8.36, 2.86, 21.2], [-0.0, 5.74, 21.22], [-9.45, 4.58, 21.66], [-10.0, 1.69, 21.72], [-8.58, 0.25, 23.24], [-11.02, 3.11, 23.35], [-7.72, 2.58, 23.27], [-6.28, 5.61, 23.24], [-9.84, 1.56, 24.92], [-9.46, 4.46, 24.74], [-0.04, 5.69, 25.3], [-8.26, 2.9, 25.17], [-6.61, 4.08, 25.6], [-6.95, 1.35, 25.96], [-0.14, 0.86, 48.74], [-8.49, 1.09, 47.92], [-2.74, 5.45, 47.97], [-10.95, 5.26, 47.06], [-3.68, 2.46, 47.13], [-5.46, 1.13, 47.19], [-0.57, 2.46, 46.22], [-5.94, 3.97, 45.96], [-6.82, 1.08, 45.32], [-8.51, 2.55, 45.34], [-1.21, 5.38, 45.21], [-9.41, 5.42, 44.31], [-3.84, 1.11, 44.3], [-0.9, 1.06, 43.53], [-4.6, 3.94, 43.23], [-1.61, 3.97, 42.52], [-7.23, 2.53, 42.48], [-4.25, 2.52, 41.55], [-8.09, 5.37, 41.53], [-9.8, 3.96, 41.51], [-4.98, 5.4, 40.63], [-10.56, 1.08, 40.63], [-0.13, 3.95, 39.75], [-1.86, 5.36, 39.73], [-5.66, 2.5, 39.72], [-2.7, 2.52, 38.78], [-8.33, 3.98, 38.74], [-5.36, 3.92, 38.02], [-9.09, 1.06, 37.68], [-6.11, 1.09, 36.97], [-0.58, 5.41, 36.93], [-8.74, 5.4, 36.0], [-1.44, 2.49, 35.97], [-3.15, 1.07, 35.96], [-9.48, 2.51, 35.08], [-3.91, 3.96, 35.08], [-4.63, 1.07, 34.2], [-6.35, 2.48, 34.17], [-10.15, 5.39, 34.17], [-7.2, 5.4, 33.23], [-1.68, 1.1, 33.19], [-9.84, 1.05, 32.48], [-2.38, 3.98, 32.29], [-10.57, 4.0, 31.32], [-5.06, 2.58, 31.43], [-1.97, 2.57, 30.6], [-5.99, 5.4, 30.26], [-7.67, 3.92, 30.21], [-2.82, 5.44, 29.7], [-8.56, 1.01, 29.66], [-9.03, 3.86, 28.38], [-10.71, 5.37, 28.22], [-3.37, 2.42, 28.9], [-0.57, 2.6, 27.52], [-6.05, 2.98, 27.67], [-3.35, 3.98, 27.38]], "relaxed_positions_A": [[-2.64, 0.35, 7.44], [-5.71, 3.23, 7.44], [-2.25, 2.58, 7.26], [-0.53, 5.46, 7.26], [-4.53, 1.76, 8.78], [-3.83, 4.64, 8.78], [-5.55, 0.01, 9.2], [-2.81, 2.89, 9.2], [-1.03, 3.95, 9.62], [-1.75, 1.06, 9.62], [-2.73, 5.46, 11.25], [-0.06, 2.58, 11.24], [-3.38, 3.13, 11.24], [-4.98, 0.25, 11.24], [-1.69, 1.15, 12.77], [-1.1, 4.03, 12.77], [-2.79, 2.88, 13.22], [-5.57, 0.0, 13.22], [-3.88, 4.61, 13.68], [-4.48, 1.73, 13.68], [-2.86, 0.3, 15.22], [-5.5, 3.18, 15.22], [-2.19, 2.64, 15.22], [-0.6, 5.53, 15.22], [-4.48, 1.73, 16.77], [-3.88, 4.61, 16.77], [-5.57, 0.0, 17.22], [-2.79, 2.88, 17.22], [-1.1, 4.03, 17.68], [-1.69, 1.15, 17.68], [-2.71, 5.46, 19.22], [-0.08, 2.58, 19.22], [-3.38, 3.12, 19.22], [-4.97, 0.24, 19.22], [-1.67, 1.16, 20.74], [-1.12, 4.07, 20.72], [-2.78, 2.88, 21.2], [-5.57, 0.01, 21.21], [-3.89, 4.63, 21.65], [-4.48, 1.74, 21.65], [-2.81, 0.27, 23.23], [-5.46, 3.18, 23.22], [-2.12, 2.63, 23.14], [-0.5, 5.59, 23.26], [-4.3, 1.59, 24.65], [-3.97, 4.51, 24.52], [-5.61, 0.04, 25.12], [-2.76, 2.92, 25.08], [-0.93, 3.86, 25.37], [-1.56, 1.19, 25.65], [-8.22, 0.35, 7.44], [-0.14, 3.23, 7.44], [-7.82, 2.58, 7.26], [-6.11, 5.46, 7.26], [-10.1, 1.76, 8.78], [-9.4, 4.64, 8.78], [-11.12, 0.01, 9.2], [-8.38, 2.89, 9.2], [-6.61, 3.95, 9.62], [-7.32, 1.06, 9.62], [-8.3, 5.46, 11.25], [-5.63, 2.58, 11.24], [-8.95, 3.13, 11.24], [-10.55, 0.25, 11.24], [-7.26, 1.15, 12.77], [-6.67, 4.03, 12.77], [-8.36, 2.88, 13.22], [0.0, 0.0, 13.22], [-9.45, 4.61, 13.68], [-10.05, 1.73, 13.68], [-8.43, 0.3, 15.22], [-11.07, 3.18, 15.22], [-7.76, 2.64, 15.22], [-6.17, 5.53, 15.22], [-10.05, 1.73, 16.77], [-9.45, 4.61, 16.77], [0.0, 0.0, 17.22], [-8.36, 2.88, 17.22], [-6.67, 4.03, 17.68], [-7.26, 1.15, 17.68], [-8.28, 5.46, 19.22], [-5.65, 2.58, 19.22], [-8.96, 3.12, 19.22], [-10.55, 0.24, 19.22], [-7.24, 1.17, 20.72], [-6.67, 4.04, 20.8], [-8.36, 2.86, 21.21], [-0.0, 5.74, 21.23], [-9.45, 4.59, 21.65], [-10.0, 1.7, 21.72], [-8.58, 0.26, 23.25], [-11.02, 3.1, 23.38], [-7.72, 2.59, 23.26], [-6.27, 5.62, 23.24], [-9.83, 1.55, 24.92], [-9.46, 4.46, 24.74], [-0.04, 5.69, 25.3], [-8.25, 2.9, 25.17], [-6.6, 4.08, 25.6], [-6.94, 1.35, 25.98], [-0.12, 0.87, 48.77], [-8.47, 1.1, 47.95], [-2.72, 5.46, 48.0], [-10.93, 5.27, 47.09], [-3.66, 2.47, 47.16], [-5.44, 1.14, 47.22], [-0.55, 2.48, 46.25], [-5.92, 3.98, 45.98], [-6.8, 1.09, 45.35], [-8.5, 2.56, 45.37], [-1.19, 5.39, 45.24], [-9.39, 5.43, 44.34], [-3.82, 1.13, 44.33], [-0.88, 1.08, 43.56], [-4.58, 3.95, 43.26], [-1.59, 3.98, 42.55], [-7.21, 2.54, 42.51], [-4.23, 2.53, 41.58], [-8.07, 5.38, 41.56], [-9.78, 3.97, 41.54], [-4.96, 5.41, 40.66], [-10.54, 1.09, 40.66], [-0.11, 3.96, 39.78], [-1.84, 5.37, 39.75], [-5.64, 2.52, 39.75], [-2.68, 2.53, 38.81], [-8.31, 3.99, 38.77], [-5.34, 3.93, 38.05], [-9.07, 1.07, 37.71], [-6.09, 1.1, 37.0], [-0.56, 5.42, 36.96], [-8.72, 5.41, 36.02], [-1.42, 2.5, 36.0], [-3.13, 1.09, 35.99], [-9.46, 2.53, 35.11], [-3.89, 3.97, 35.11], [-4.61, 1.08, 34.23], [-6.33, 2.49, 34.2], [-10.13, 5.4, 34.2], [-7.18, 5.42, 33.26], [-1.66, 1.11, 33.22], [-9.82, 1.05, 32.49], [-2.37, 3.96, 32.31], [-10.59, 4.01, 31.35], [-5.05, 2.58, 31.44], [-1.99, 2.56, 30.59], [-6.01, 5.38, 30.3], [-7.7, 3.92, 30.25], [-2.85, 5.43, 29.74], [-8.56, 1.01, 29.64], [-9.05, 3.86, 28.4], [-10.74, 5.35, 28.25], [-3.39, 2.42, 28.87], [-0.59, 2.59, 27.54], [-6.07, 3.02, 27.69], [-3.37, 4.01, 27.39]], "largest_force_eV_per_A": 0.017}, "run_times": ["structure search with the learned potential PET-MAD and D3 (156 atoms): 311 s on 16 vCPUs (AMD EPYC).", "r²SCAN+rVV10 potentials and edges of a bulk crystal in our DFT code, 2 runs (14 to 20 atoms): 6 to 8 s each on 16 vCPUs (AMD EPYC).", "HSE06 band edges of a bulk crystal in our DFT code (20 atoms): 22 s on 60 vCPUs (AMD EPYC).", "HSE06 band edges of a bulk crystal in our DFT code (14 atoms): 17 s on 16 vCPUs (AMD EPYC).", "r²SCAN+rVV10 relaxation of a slab in our DFT code, 5 runs (56 to 156 atoms): 61 to 918 s each on 16 vCPUs (Intel Xeon).", "r²SCAN+rVV10 single point of a slab in our DFT code, 5 runs (56 to 156 atoms): 23 to 286 s each on 16 vCPUs (AMD EPYC, Intel Xeon)."]}